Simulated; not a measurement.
{"formula": "Zr3Rh9Sn3Si2", "space_group": "P-62m", "property": "orbital make-up of the electronic states", "method": {"name": "r²SCAN, with Löwdin's projections of the states", "program": "our DFT code", "known_error": "In our tests on 61 crystals, our DFT code and VASP agreed within 0.05 eV on a centre and 1 point on a share nine times in ten, but another choice of orbitals often changes a share by 10 to 60% of itself, and typically moves a centre by 0.1 eV, or by 0.3 for an early metal's d and 0.7 for a metal's p."}, "notes": ["Our DFT code projects the states on free atoms' orbitals, made orthogonal by Löwdin's method, and our own script averages over energy, so counts and shares are approximate.", "A shell's centre is the mean energy of the middle 80% of its filled states, over all its element's atoms, and its marks are the means around their 10% and 90% points. Its count includes its share of the bonds, so a formally empty shell has one too.", "Energies are from the Fermi level, and states are counted down to −12 eV, or −17 for Zr 4d, Sn 5s, Sn 5p and Si 3p. A shell may have gaps between its marks, so its centre is a mean and needn't be a level. Weight in a distant band can pull a mark far out, and the centre too.", "Densities of states are of both spins, and are converged to about 5%, except beside narrow peaks and in dips. Those at the Fermi level are averaged over about 0.1 eV, so beside a steep edge they take in its tail.", "The rest of the states lies in shells that aren't named, such as most elements' outer s, or in no orbital, as between the atoms. Most metals' empty p shells aren't projected on, so their neighbours' counts and shares take in part of that weight.", "These states are calculated without spin–orbit coupling, which would split Sn 5p."], "structure": {"cell": {"a": 9.543, "c": 3.497}, "sites": [["Zr", "3f", 0.4021, 0, 0], ["Rh", "3g", 0.186, 0, 0.5], ["Rh", "6k", 0.1795, 0.6945, 0.5], ["Sn", "3f", 0.7644, 0, 0], ["Si", "2c", "1/3", "2/3", 0]], "relaxed_in": "r²SCAN", "starting_structure": "a guess, made by putting other elements into another crystal's structure, and relaxing or resizing it with learned potentials"}, "values": {"filled_shells": {"Zr 4d": {"electrons_per_atom": 2.8, "centre_eV": -3.04, "lower_mark_eV": -5.9, "upper_mark_eV": -0.8}, "Rh 4d": {"electrons_per_atom": 8.4, "centre_eV": -3.12, "lower_mark_eV": -5.2, "upper_mark_eV": -1.4}, "Sn 5s": {"electrons_per_atom": 1.3, "centre_eV": -8.61, "lower_mark_eV": -10.1, "upper_mark_eV": -3.9}, "Sn 5p": {"electrons_per_atom": 2.7, "centre_eV": -4.03, "lower_mark_eV": -6.5, "upper_mark_eV": -1.1}, "Si 3p": {"electrons_per_atom": 2.7, "centre_eV": -4.83, "lower_mark_eV": -6.4, "upper_mark_eV": -1.7}}, "states_at_the_fermi_level_per_eV_per_atom": 0.41, "mean_states_per_eV_per_atom_in_ranges_from_the_fermi_level": {"−1.5 to 0 eV": 0.51, "−0.3 to 0 eV": 0.44, "0 to 0.3 eV": 0.44, "0 to 1.5 eV": 0.64}, "shares_at_the_fermi_level_percent": {"Rh 4d": 47, "Zr 4d": 18, "Sn 5p": 9, "Si 3p": 4, "Sn 5s": 3, "the rest": 19}, "states_at_the_fermi_level_per_eV_per_atom_of_its_element": {"Zr 4d": 0.41, "Rh 4d": 0.37, "Sn 5s": 0.065, "Sn 5p": 0.21, "Si 3p": 0.16}}, "ground_state": {"method": "r²SCAN", "program": "our DFT code", "energy_above_hull_meV_per_atom": 20, "magnetic_order": "none"}, "notes_on_the_results": {"notes": ["Within 1.5 eV of the Fermi level the density of states, per eV and atom and averaged over about 0.1 eV, is highest (1.05) at +0.90 eV. It stays above half of that from +0.28 to +1.13 eV. Within 1.5 eV of the Fermi level it is lowest (0.19) at −0.60 eV."]}, "run_times": {"this_property": ["Our DFT code, r²SCAN single point with density of states (17 atoms, 250 k-points, 1,216-point k-mesh for the density of states): 89 s on 16 vCPUs (Intel Xeon)."]}}